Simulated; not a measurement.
{"formula": "Sc3MnRh4", "space_group": "R-3m", "property": "plasma frequency and Fermi velocity", "method": {"name": "r²SCAN", "program": "The DFT code and BoltzTraP2 26.3.1", "known_error": "In our tests on 28 metals, its plasma frequencies missed the measured ones by 13% in the median and were mostly too high, most of all in the magnets Fe and FeSn, at 1.7 and 2.6 times the measured."}, "notes": ["BoltzTraP2 interpolated the bands from 512 irreducible k-points. The sums over the Fermi surface are at 300 K, without spin–orbit coupling. The plasma frequency is Drude's, unscreened. All electrons are taken to have one mean free path λ, which isn't calculated. Correlations that make electrons heavier are left out.", "These are the figures of the magnetic order that is given, and can change much with that order.", "The remaining notes are on the crystal's structure and ground state.", "r²SCAN can give a metal moments that are too large, or that the real one lacks, and can choose the wrong order."], "structure": {"cell": {"a": 4.477, "c": 21.95}, "sites": [["Sc", "3a", 0, 0, 0], ["Sc", "6c", 0, 0, 0.246], ["Mn", "3b", 0, 0, 0.5], ["Rh", "6c", 0, 0, 0.1246], ["Rh", "6c", 0, 0, 0.3755]], "relaxed_in": "r²SCAN", "starting_structure": "a guess, made by putting other elements into another crystal's structure, and relaxing or resizing it with learned potentials"}, "values": {"plasma_frequency_eV": 4.24, "rms_fermi_velocity_1e5_m_per_s": 6.78, "resistivity_times_mean_free_path_1e-16_ohm_m2": 19.7, "lowest_plasma_frequency_eV": 4.17, "highest_plasma_frequency_eV": 4.27, "resistivity_times_mean_free_path_along_best_axis_1e-16_ohm_m2": 19.4, "resistivity_times_mean_free_path_along_worst_axis_1e-16_ohm_m2": 20.4, "spin_polarisation_of_current_percent": 9}, "ground_state": {"method": "r²SCAN", "program": "dft", "energy_above_hull_meV_per_atom": 3, "magnetic_order": "ferromagnetic"}, "notes_on_the_results": {"notes": ["The plasma frequency is 4.27 eV in the ab plane and 4.17 along c, with a root mean square of 4.24.", "The resistivity times λ is 19.4 × 10⁻¹⁶ Ω m² in the ab plane and 20.4 along c, with a harmonic mean of 19.7.", "The mean plasma frequency is 3.13 eV for the majority spin and 2.86 eV for the minority spin, which add in squares. In these sums the two spins have 0.14 and 0.09 states per eV and atom, with root-mean-square velocities of 6.41 and 7.32 × 10⁵ m/s. With one relaxation time, the current's spin polarisation is 9%, in favour of the majority spin."]}, "run_times": {"this_property": ["r²SCAN single point with band energies, 5 runs (8 atoms, 864 k-points, spin-polarised): from 14 s (bands at 88 k-points) to 24 s (bands at 320 k-points) on 16 vCPUs, summing to 1.7 min.", "BoltzTraP2, band interpolation and Boltzmann transport, 3 runs (8 atoms, 9 bands): from 11 s (512 irreducible k-points) to 14 s (88 irreducible k-points) on 4 vCPUs (AMD EPYC), summing to 37 s.", "Together these used 29 vCPU-minutes."]}}